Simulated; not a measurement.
{"formula": "LaYV2O8", "space_group": "I-4m2", "property": "infrared spectrum", "method": {"name": "r²SCAN, from the harmonic vibrations at Γ and the Born charges", "program": "dft", "known_error": "In our tests of r²SCAN on 200 measured infrared and Raman lines of 41 crystals, half of the frequencies were within 1.6% and nine in ten within 7%, soft ones worst, but no intensity was compared with a measurement."}, "notes": ["By symmetry, the optical modes are 4A1 + 2B1, seen in Raman spectra alone; 7B2 + 9E, seen in both Raman and infrared spectra; and 2A2, seen in neither.", "Only a few kinds of bond are examined in naming a mode's motion, so it may also stretch others.", "The lines are at their harmonic, transverse frequencies. Stability away from Γ wasn't calculated. Intensities are areas, averaged over directions and for a mole of the formula as it's written. A relative one has the largest as 100, and is null where symmetry forbids the line. Brackets give the direction of the field that is absorbed. Only the main shares of the kinetic energy are given.", "The remaining notes are on the crystal's structure and ground state.", "In our tests on thirteen oxides of pentavalent V, the gap in r²SCAN was from 13% narrower than the measured one to 30% wider, and more often wider."], "values": {"infrared_active_lines": 16, "strongest_line_cm-1": 778, "its_intensity_km_per_mol": 5602, "total_intensity_km_per_mol": 11925, "highest_polar_longitudinal_frequency_cm-1": 953, "lines": [{"frequency_cm-1": 80, "symmetry": "A2", "relative_intensity": null, "raman_active": false, "kinetic_energy": "O 100%", "motion": "turns VO₄ groups"}, {"frequency_cm-1": 122, "symmetry": "E (⊥ c)", "relative_intensity": 0, "raman_active": true, "kinetic_energy": "La 32%, V 26%, O 24%"}, {"frequency_cm-1": 138, "symmetry": "B2 (∥ c)", "relative_intensity": 0, "raman_active": true, "kinetic_energy": "Y 44%, La 40%"}, {"frequency_cm-1": 150, "symmetry": "E (⊥ c)", "relative_intensity": 0, "raman_active": true, "kinetic_energy": "O 71%, La 16%", "motion": "turns VO₄ groups"}, {"frequency_cm-1": 171, "symmetry": "A2", "relative_intensity": null, "raman_active": false, "kinetic_energy": "O 100%", "motion": "turns VO₄ groups"}, {"frequency_cm-1": 174, "symmetry": "E (⊥ c)", "relative_intensity": 14, "raman_active": true, "kinetic_energy": "Y 55%, O 25%, V 19%"}, {"frequency_cm-1": 206, "symmetry": "B2 (∥ c)", "relative_intensity": 19, "raman_active": true, "kinetic_energy": "O 45%, Y 35%", "motion": "stretches Y–O"}, {"frequency_cm-1": 237, "symmetry": "E (⊥ c)", "relative_intensity": 2, "raman_active": true, "kinetic_energy": "O 58%, V 25%, La 15%"}, {"frequency_cm-1": 256, "symmetry": "E (⊥ c)", "relative_intensity": 5, "raman_active": true, "kinetic_energy": "O 92%", "motion": "turns VO₄ groups"}, {"frequency_cm-1": 258, "symmetry": "B2 (∥ c)", "relative_intensity": 8, "raman_active": true, "kinetic_energy": "O 49%, V 29%, La 22%", "motion": "shifts VO₄ groups"}, {"frequency_cm-1": 264, "symmetry": "B1", "relative_intensity": null, "raman_active": true, "kinetic_energy": "O 100%", "motion": "bends VO₄ groups"}, {"frequency_cm-1": 305, "symmetry": "E (⊥ c)", "relative_intensity": 0, "raman_active": true, "kinetic_energy": "O 80%, V 19%", "motion": "bends VO₄ groups"}, {"frequency_cm-1": 340, "symmetry": "B1", "relative_intensity": null, "raman_active": true, "kinetic_energy": "O 100%", "motion": "bends VO₄ groups"}, {"frequency_cm-1": 378, "symmetry": "A1", "relative_intensity": null, "raman_active": true, "kinetic_energy": "O 100%", "motion": "bends VO₄ groups"}, {"frequency_cm-1": 382, "symmetry": "E (⊥ c)", "relative_intensity": 0, "raman_active": true, "kinetic_energy": "O 88%", "motion": "bends VO₄ groups"}, {"frequency_cm-1": 430, "symmetry": "B2 (∥ c)", "relative_intensity": 1, "raman_active": true, "kinetic_energy": "O 72%, V 26%", "motion": "bends VO₄ groups"}, {"frequency_cm-1": 451, "symmetry": "A1", "relative_intensity": null, "raman_active": true, "kinetic_energy": "O 100%", "motion": "bends VO₄ groups"}, {"frequency_cm-1": 485, "symmetry": "B2 (∥ c)", "relative_intensity": 0, "raman_active": true, "kinetic_energy": "O 75%, V 24%", "motion": "bends VO₄ groups"}, {"frequency_cm-1": 778, "symmetry": "E (⊥ c)", "relative_intensity": 100, "raman_active": true, "kinetic_energy": "O 66%, V 34%", "motion": "stretches V–O antisymmetrically"}, {"frequency_cm-1": 795, "symmetry": "B2 (∥ c)", "relative_intensity": 32, "raman_active": true, "kinetic_energy": "O 61%, V 39%", "motion": "stretches V–O antisymmetrically"}, {"frequency_cm-1": 818, "symmetry": "B2 (∥ c)", "relative_intensity": 29, "raman_active": true, "kinetic_energy": "O 64%, V 35%", "motion": "stretches V–O antisymmetrically"}, {"frequency_cm-1": 824, "symmetry": "E (⊥ c)", "relative_intensity": 1, "raman_active": true, "kinetic_energy": "O 68%, V 31%", "motion": "stretches V–O antisymmetrically"}, {"frequency_cm-1": 870, "symmetry": "A1", "relative_intensity": null, "raman_active": true, "kinetic_energy": "O 100%", "motion": "stretches V–O symmetrically"}, {"frequency_cm-1": 907, "symmetry": "A1", "relative_intensity": null, "raman_active": true, "kinetic_energy": "O 100%", "motion": "stretches V–O symmetrically"}]}, "structure": {"cell": {"a": 7.304, "c": 6.412}, "sites": [["La", "2a", 0, 0, 0], ["Y", "2c", 0, 0.5, 0.25], ["V", "2b", 0, 0, 0.5], ["V", "2d", 0, 0.5, 0.75], ["O", "8i", 0.1848, 0, 0.6645], ["O", "8i", 0.3242, 0, 0.0747]], "relaxed_in": "r²SCAN", "starting_structure": "a guess, made by putting other elements into another crystal's structure, and relaxing or resizing it with learned potentials"}, "ground_state": {"method": "r²SCAN", "program": "dft", "energy_above_hull_meV_per_atom": 18, "magnetic_order": "none"}, "notes_on_the_results": {"notes": ["The Born charges, as means over directions and each element's atoms, are 4.61 for La, 4.42 for Y, 3.83 for V and −2.09 for O. A line's dipole needn't follow from the mean Born charges, since their principal values run from 3.31 to 5.13 for V and from −4.10 to −0.76 for O."]}, "run_times": {"this_property": ["r²SCAN DFPT Γ-point phonons, permittivity and Born charges with their ground state (12 atoms, 4×4×4 k-mesh, further k-points of its own for the field's response): 19 s on 16 vCPUs (AMD EPYC)."]}}